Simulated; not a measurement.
{"formula": "ZrTiIr2", "space_group": "Cmcm", "property": "orbital make-up of the electronic states", "method": {"name": "r²SCAN, with Löwdin's projections of the states", "program": "our DFT code", "known_error": "In our tests on 61 crystals, our DFT code and VASP agreed within 0.05 eV on a centre and 1 point on a share nine times in ten, but another choice of orbitals often changes a share by 10 to 60% of itself, and typically moves a centre by 0.1 eV, or by 0.3 for an early metal's d and 0.7 for a metal's p."}, "notes": ["Our DFT code projects the states on free atoms' orbitals, made orthogonal by Löwdin's method, and our own script averages over energy, so counts and shares are approximate.", "A shell's centre is the mean energy of the middle 80% of its filled states, over all its element's atoms, and its marks are the means around their 10% and 90% points. Its count includes its share of the bonds, so a formally empty shell has one too.", "Energies are from the Fermi level, and states are counted down to −12 eV, or −17 for Zr 4d and Ti 3d. A shell may have gaps between its marks, so its centre is a mean and needn't be a level. Weight in a distant band can pull a mark far out, and the centre too.", "Densities of states are of both spins, and are converged to about 5%, except beside narrow peaks and in dips. Those at the Fermi level are averaged over about 0.1 eV, so beside a steep edge they take in its tail.", "The rest of the states lies in shells that aren't named, such as most elements' outer s, or in no orbital, as between the atoms. Most metals' empty p shells aren't projected on, so their neighbours' counts and shares take in part of that weight.", "These states are calculated without spin–orbit coupling, which would split Ir 5d."], "structure": {"cell": {"a": 3.181, "b": 19.204, "c": 4.366}, "sites": [["Zr", "4c", 0, 0.1927, 0.25], ["Ti", "4c", 0, 0.9431, 0.25], ["Ir", "4c", 0, 0.3375, 0.25], ["Ir", "4c", 0, 0.5542, 0.25]], "relaxed_in": "r²SCAN", "starting_structure": "a guess, made by putting other elements into another crystal's structure, and relaxing or resizing it with learned potentials"}, "values": {"filled_shells": {"Zr 4d": {"electrons_per_atom": 3.0, "centre_eV": -2.93, "lower_mark_eV": -5.2, "upper_mark_eV": -0.8}, "Ti 3d": {"electrons_per_atom": 2.8, "centre_eV": -3.33, "lower_mark_eV": -5.5, "upper_mark_eV": -0.9}, "Ir 5d": {"electrons_per_atom": 8.0, "centre_eV": -3.58, "lower_mark_eV": -5.2, "upper_mark_eV": -1.8}}, "states_at_the_fermi_level_per_eV_per_atom": 0.39, "mean_states_per_eV_per_atom_in_ranges_from_the_fermi_level": {"−1.5 to 0 eV": 0.48, "−0.3 to 0 eV": 0.29, "0 to 0.3 eV": 0.47, "0 to 1.5 eV": 1.11}, "shares_at_the_fermi_level_percent": {"Ir 5d": 37, "Ti 3d": 27, "Zr 4d": 17, "the rest": 19}, "states_at_the_fermi_level_per_eV_per_atom_of_its_element": {"Zr 4d": 0.27, "Ti 3d": 0.42, "Ir 5d": 0.29}}, "ground_state": {"method": "r²SCAN", "program": "our DFT code", "energy_above_hull_meV_per_atom": 0, "magnetic_order": "none"}, "notes_on_the_results": {"notes": ["Within 1.5 eV of the Fermi level the density of states, per eV and atom and averaged over about 0.1 eV, is highest (1.60) at +0.95 eV. Within 1.5 eV of the Fermi level it is lowest (0.25) at −0.25 eV."]}, "run_times": {"this_property": ["Our DFT code, r²SCAN single point with density of states (8 atoms, 968 k-points, 6,615-point k-mesh for the density of states): 50 s on 16 vCPUs (AMD EPYC)."]}}